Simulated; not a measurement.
{"material": "Im-3m Fe(110) on Cmc2₁ Si₂N₂O(100)", "family": "metals on semiconductors and insulators", "design": {"substrate": "Si2N2O", "film": "Fe", "fit": 1}, "method": "One abrupt interface between two stoichiometric slabs in vacuum, at 0 K, with the film strained to the substrate. Indices are on the axes of each space group's standard setting. Each crystal was relaxed beforehand in r²SCAN+rVV10 in VASP. The learned potential PET-MAD ranked its faces and endings, and with D3 chose the arrangement, and but for magnetic metals and some other magnets set the film's thinning and inner displacements and each slab's far face, which DFT holds as they are. r²SCAN+rVV10 in our DFT code (PAW, 480 eV, dipole correction) relaxed up to 6 Å on each side of the interface, and the same atoms of each slab alone, for up to three pairs of endings. The values are those of the pair with the highest work of separation less the cost of its two cuts, which is the potential's less what the bare slabs gain in DFT. That pair's bare substrate is then looked up in a table, made once beforehand, of the slabs that this library's calculations relaxed for the same cut of that face. The lowest in the same cell and on the same k-mesh is taken, unless one on another mesh, or in a smaller cell that tiles this one, is clearly lower. Any with more paired anions is passed over. The table's slab is run as it stands, in this cell and on this k-mesh, and here it's 0.39 J/m² lower than the search's own. So the work of separation, the substrate's bare levels and the dipole are that slab's. The bare film is the search's own, and may not be its lowest. The field that carries the joined cell's band edges to the interface is still fitted with the search's own slab. Band edges are those of the unstrained bulk crystals in HSE06, plus any spin–orbit shift, lined up by the atoms' potentials in each slab's middle, and followed to the interface along any field there.", "check_against_measurements": {"summary": "The barriers were compared with published measurements on 249 pairs, whatever face was measured and with a pair's two barriers related by its measured gap, and were 0.45 eV off for electrons and 0.53 for holes (root mean square), with the largest misses on wide gaps. Their differences between two substrates under one metal beat predicting none, though for electrons only narrowly without the gaps of over 5 eV, but those between two metals on one substrate didn't: they were 0.44 eV off against 0.38, though 70% of those measured at 0.2 eV or more had the right sign. The works were compared with those of 62 pairs, mostly from liquid drops on ceramics or glass and then raised by 28% (the median by which the solid metals' calculated surface energies exceed their liquids' measured surface tensions), and were 0.76 J/m² too high on average, most of all on nitrides, SiC and diamond, and their differences were worse than predicting none (1.04 against 0.54 J/m²). The dipole is unchecked. Where two metals' barriers were calculated to differ by 0.65 eV or more, the measured difference was typically a third of that, so a ranking of metals is the calculation's, and may not hold in real contacts. The 25 electron barriers that were calculated at 0.6 eV or less, with 1.5 eV or more for holes, were 0.5 eV too low on average. About a fifth of the library was added after this comparison: most of its magnets, ordered alloys and semimetals, every crystal of over 24 atoms, and those with Pr, Nd or a noble gas. Eleven electron barriers with those metals, seven of them Cr's, were then 0.77 eV off, or 0.43 without Cr on BN, which was 2.2 eV too low. Three more were stopped unfinished.", "properties": {"electron barrier": {"bar": "missed, with an error in a change of substrate of 0.63 eV, against a bar of 0.40 and 1.31 for predicting no change", "least_change_taken_as_resolved": "0.65 eV"}, "hole barrier": {"bar": "missed, with an error in a change of substrate of 0.80 eV, against a bar of 0.40 and 1.71 for predicting no change", "least_change_taken_as_resolved": "0.8 eV"}}, "failed": {"a barrier's change between two metals on one substrate": "an error of 0.44 eV, against a bar of 0.40 and 0.38 for predicting no change", "work of separation": "an error in a change of 1.04 J/m², against a bar of 0.45 and 0.54 for predicting no change"}}, "known_limit": "Against measurements of liquid metals on crystals with a gap, this method's works of separation did worse than predicting no change. They are those of ideal, clean faces, and can be many times the measured ones, above all on diamond, SiC and nitrides.", "warnings": ["Nothing tests how far the two crystals would react in time, or whether this interface could be grown. Other faces, endings or oxygen contents can give very different values."], "caution": "Some of these results are doubtful; see the notes after them.", "substrate": {"formula": "Si2N2O", "space_group": "Cmc2_1", "lattice_lengths_A": [8.874, 5.489, 4.849], "face": "(100)", "cells_in_the_ending": 1, "outer_planes_before_relaxing": "O, Si₂ at 1.6 Å, N₂ at 1.9 Å, N₂ at 2.5 Å (the cut goes through a plane of O₂, and leaves it partly filled, with O)", "on_the_relaxed_bare_face": "each element's outermost atom lies at a depth of 0.0 Å for O, 1.2 Å for Si and 1.4 Å for N", "hse06_gap_eV": 6.65, "r2scan_rvv10_gap_without_spin_orbit_coupling_eV": 5.54, "spin_orbit_coupling_included": false, "bare_ionisation_energy_eV": 8.06, "bare_electron_affinity_eV": 1.41}, "film": {"formula": "Fe", "space_group": "Im-3m", "lattice_lengths_A": [2.855, 2.855, 2.855], "face": "(110)", "cells_in_the_ending": 1, "outer_planes_before_relaxing": "Fe, Fe at 2.0 Å", "note": "The lattice lengths are the unstrained crystal's, and the bare levels the strained film's.", "bare_work_function_eV": 4.91}, "fit": "9 cells of Fe(110) on 2 of Si₂N₂O(100), with [1-13] along [001], in 53.2 Å² and 154 atoms; the film is strained by +3.6% and −1.0% in the plane and −1.5% along its normal", "values": {"electron_barrier_eV": 3.71, "hole_barrier_eV": 2.95, "work_of_separation_J_per_m2": 2.85, "shortest_distance_across_A": 1.92, "interface_dipole_eV": -0.21}, "standard_errors": {}, "definitions": {"electron_barrier_eV": "The substrate's conduction edge less the Fermi level.", "hole_barrier_eV": "The Fermi level less the substrate's valence edge.", "work_of_separation_J_per_m2": "The energy to part the interface into two relaxed slabs, with the film still strained.", "shortest_distance_across_A": "The shortest distance between an atom of the substrate and one of the film.", "interface_dipole_eV": "How far joining raises the film's levels against the substrate's, from where a common vacuum level puts them."}, "search": ["the learned potential PET-MAD, with D3's dispersion, relaxed 32 placings, and has a work of separation of 3.58 J/m² for this one, against its own bare slabs", "Si₂N₂O ends, before relaxing and in one cell of its face, in O, Si₂ at 1.6 Å, N₂ at 1.9 Å, N₂ at 2.5 Å (the cut goes through a plane of O₂, and leaves it partly filled, with O)", "the potential has no spin, and was given Cr in place of Fe", "in the search, ferromagnetic Fe kept its bulk's structure throughout"], "other_endings": [], "bonding": "shortest distance across 1.92 Å (Fe–O, the film's atom first); contacts within 1.17 times their covalent radii and 0.7 Å of both atoms' shortest: Fe–O 11.3 per nm² at 1.92–2.08 Å, Fe–Si 3.8 per nm² at 2.47–2.57 Å", "structure": {"cell_A": [[4.849, 0.0, 0.0], [0.0, 10.979, 0.0], [0.0, 0.0, 48.0]], "symbols": "O Si Si N N N N Si Si O O Si Si N N N N Si Si O O Si Si N N N N Si Si O O Si Si N N N N Si Si O O Si Si N N N N Si Si O O Si Si N N N N Si Si O O Si Si N N N N Si Si O O Si Si N N N N Si Si O O Si Si N N N N Si Si O O Si Si N N N N Si Si O Fe Fe Fe Fe Fe Fe Fe Fe Fe Fe Fe Fe Fe Fe Fe Fe Fe Fe Fe Fe Fe Fe Fe Fe Fe Fe Fe Fe Fe Fe Fe Fe Fe Fe Fe Fe Fe Fe Fe Fe Fe Fe Fe Fe Fe Fe Fe Fe Fe Fe Fe Fe Fe Fe", "substrate_atoms": 100, "positions_from_the_learned_potential_A": [[0.34, 1.61, 7.36], [0.06, 1.88, 8.83], [2.4, 3.49, 9.39], [3.22, 2.06, 9.4], [0.76, 3.45, 9.42], [0.75, 0.74, 10.02], [3.2, 4.84, 9.92], [2.41, 0.85, 10.32], [0.03, 4.72, 10.33], [0.22, 4.32, 11.89], [2.71, 1.15, 11.89], [4.85, 4.66, 13.46], [2.42, 0.83, 13.46], [3.17, 4.81, 13.82], [0.75, 0.68, 13.82], [0.75, 3.43, 14.4], [3.17, 2.06, 14.4], [2.42, 3.57, 14.76], [4.85, 1.91, 14.76], [0.25, 1.57, 16.33], [2.68, 3.92, 16.33], [4.85, 1.91, 17.9], [2.42, 3.57, 17.9], [3.17, 2.06, 18.26], [0.75, 3.43, 18.26], [0.75, 0.68, 18.84], [3.17, 4.81, 18.84], [2.42, 0.83, 19.2], [4.85, 4.66, 19.2], [0.25, 4.32, 20.77], [2.68, 1.17, 20.77], [4.85, 4.66, 22.33], [2.42, 0.83, 22.33], [3.17, 4.81, 22.7], [0.75, 0.68, 22.7], [0.75, 3.43, 23.27], [3.17, 2.06, 23.27], [2.42, 3.57, 23.64], [4.85, 1.91, 23.64], [0.33, 1.54, 25.18], [2.63, 3.92, 25.21], [0.03, 1.81, 26.74], [2.41, 3.46, 26.75], [3.19, 1.93, 26.96], [0.76, 3.29, 27.21], [0.78, 0.54, 27.66], [3.17, 4.66, 27.72], [2.47, 0.71, 27.89], [4.84, 4.49, 28.28], [2.8, 1.19, 29.44], [0.34, 7.1, 7.36], [0.06, 7.37, 8.83], [2.4, 8.98, 9.39], [3.22, 7.55, 9.4], [0.76, 8.94, 9.42], [0.75, 6.23, 10.02], [3.2, 10.33, 9.92], [2.41, 6.34, 10.32], [0.03, 10.21, 10.33], [0.22, 9.81, 11.89], [2.71, 6.63, 11.89], [4.85, 10.15, 13.46], [2.42, 6.32, 13.46], [3.17, 10.3, 13.82], [0.75, 6.17, 13.82], [0.75, 8.92, 14.4], [3.17, 7.55, 14.4], [2.42, 9.06, 14.76], [4.85, 7.4, 14.76], [0.25, 7.06, 16.33], [2.68, 9.4, 16.33], [4.85, 7.4, 17.9], [2.42, 9.06, 17.9], [3.17, 7.55, 18.26], [0.75, 8.92, 18.26], [0.75, 6.17, 18.84], [3.17, 10.3, 18.84], [2.42, 6.32, 19.2], [4.85, 10.15, 19.2], [0.25, 9.81, 20.77], [2.68, 6.66, 20.77], [4.85, 10.15, 22.33], [2.42, 6.32, 22.33], [3.17, 10.3, 22.7], [0.75, 6.17, 22.7], [0.75, 8.92, 23.27], [3.17, 7.55, 23.27], [2.42, 9.06, 23.64], [4.85, 7.4, 23.64], [0.27, 7.11, 25.2], [2.62, 9.35, 25.24], [0.0, 7.3, 26.78], [2.43, 8.96, 26.8], [3.18, 7.43, 27.1], [0.79, 8.76, 27.3], [0.71, 5.95, 27.54], [3.25, 10.17, 27.72], [2.36, 6.14, 27.87], [0.07, 10.02, 28.3], [2.24, 6.51, 29.49], [4.14, 5.61, 40.64], [2.79, 5.0, 38.65], [4.14, 5.61, 36.66], [2.79, 5.0, 34.67], [4.14, 5.61, 32.68], [2.79, 5.0, 30.7], [4.68, 8.05, 40.64], [3.33, 7.44, 38.65], [4.68, 8.05, 36.66], [3.33, 7.44, 34.67], [4.68, 8.05, 32.68], [3.33, 7.44, 30.7], [1.99, 6.83, 40.64], [0.64, 6.22, 38.65], [1.99, 6.83, 36.66], [0.64, 6.22, 34.67], [1.99, 6.83, 32.68], [0.64, 6.22, 30.7], [0.37, 10.49, 40.64], [3.87, 9.88, 38.65], [0.37, 10.49, 36.66], [3.87, 9.88, 34.67], [0.37, 10.49, 32.68], [3.87, 9.88, 30.7], [2.53, 9.27, 40.64], [1.18, 8.66, 38.65], [2.53, 9.27, 36.66], [1.18, 8.66, 34.67], [2.53, 9.27, 32.68], [1.18, 8.66, 30.7], [0.91, 1.95, 40.64], [4.41, 1.34, 38.65], [0.91, 1.95, 36.66], [4.41, 1.34, 34.67], [0.91, 1.95, 32.68], [4.41, 1.34, 30.7], [3.06, 0.73, 40.64], [1.72, 0.12, 38.65], [3.06, 0.73, 36.66], [1.72, 0.12, 34.67], [3.06, 0.73, 32.68], [1.72, 0.12, 30.7], [1.45, 4.39, 40.64], [0.1, 3.78, 38.65], [1.45, 4.39, 36.66], [0.1, 3.78, 34.67], [1.45, 4.39, 32.68], [0.1, 3.78, 30.7], [3.6, 3.17, 40.64], [2.26, 2.56, 38.65], [3.6, 3.17, 36.66], [2.26, 2.56, 34.67], [3.6, 3.17, 32.68], [2.26, 2.56, 30.7]], "relaxed_positions_A": [[0.34, 1.61, 7.36], [0.06, 1.88, 8.83], [2.4, 3.49, 9.39], [3.22, 2.06, 9.4], [0.76, 3.45, 9.42], [0.75, 0.74, 10.02], [3.2, 4.84, 9.92], [2.41, 0.85, 10.32], [0.03, 4.72, 10.33], [0.22, 4.32, 11.89], [2.71, 1.15, 11.89], [4.85, 4.66, 13.46], [2.42, 0.83, 13.46], [3.17, 4.81, 13.82], [0.75, 0.68, 13.82], [0.75, 3.43, 14.4], [3.17, 2.06, 14.4], [2.42, 3.57, 14.76], [4.85, 1.91, 14.76], [0.25, 1.57, 16.33], [2.68, 3.92, 16.33], [4.85, 1.91, 17.9], [2.42, 3.57, 17.9], [3.17, 2.06, 18.26], [0.75, 3.43, 18.26], [0.75, 0.68, 18.84], [3.17, 4.81, 18.84], [2.42, 0.83, 19.2], [4.85, 4.66, 19.2], [0.25, 4.32, 20.77], [2.68, 1.17, 20.77], [4.85, 4.66, 22.33], [2.42, 0.83, 22.33], [3.17, 4.81, 22.7], [0.75, 0.68, 22.7], [0.75, 3.43, 23.27], [3.17, 2.06, 23.27], [2.42, 3.57, 23.64], [4.85, 1.91, 23.64], [0.31, 1.55, 25.19], [2.64, 3.92, 25.21], [0.02, 1.83, 26.77], [2.41, 3.5, 26.77], [3.18, 1.98, 27.04], [0.75, 3.32, 27.22], [0.78, 0.57, 27.7], [3.15, 4.71, 27.76], [2.46, 0.73, 27.95], [4.83, 4.53, 28.29], [2.82, 1.1, 29.53], [0.34, 7.1, 7.36], [0.06, 7.37, 8.83], [2.4, 8.98, 9.39], [3.22, 7.55, 9.4], [0.76, 8.94, 9.42], [0.75, 6.23, 10.02], [3.2, 10.33, 9.92], [2.41, 6.34, 10.32], [0.03, 10.21, 10.33], [0.22, 9.81, 11.89], [2.71, 6.63, 11.89], [4.85, 10.15, 13.46], [2.42, 6.32, 13.46], [3.17, 10.3, 13.82], [0.75, 6.17, 13.82], [0.75, 8.92, 14.4], [3.17, 7.55, 14.4], [2.42, 9.06, 14.76], [4.85, 7.4, 14.76], [0.25, 7.06, 16.33], [2.68, 9.4, 16.33], [4.85, 7.4, 17.9], [2.42, 9.06, 17.9], [3.17, 7.55, 18.26], [0.75, 8.92, 18.26], [0.75, 6.17, 18.84], [3.17, 10.3, 18.84], [2.42, 6.32, 19.2], [4.85, 10.15, 19.2], [0.25, 9.81, 20.77], [2.68, 6.66, 20.77], [4.85, 10.15, 22.33], [2.42, 6.32, 22.33], [3.17, 10.3, 22.7], [0.75, 6.17, 22.7], [0.75, 8.92, 23.27], [3.17, 7.55, 23.27], [2.42, 9.06, 23.64], [4.85, 7.4, 23.64], [0.3, 7.07, 25.19], [2.64, 9.4, 25.21], [-0.0, 7.32, 26.76], [2.43, 8.98, 26.77], [3.17, 7.45, 27.05], [0.78, 8.8, 27.23], [0.7, 6.02, 27.62], [3.22, 10.19, 27.71], [2.36, 6.22, 27.93], [0.05, 10.02, 28.26], [2.35, 6.67, 29.51], [4.17, 5.72, 40.65], [2.82, 5.11, 38.66], [4.17, 5.72, 36.67], [2.83, 5.11, 34.68], [4.18, 5.74, 32.68], [2.9, 5.01, 30.65], [4.71, 8.16, 40.65], [3.36, 7.55, 38.66], [4.71, 8.16, 36.67], [3.36, 7.55, 34.69], [4.73, 8.17, 32.71], [3.46, 7.61, 30.77], [2.01, 6.94, 40.65], [0.67, 6.33, 38.66], [2.01, 6.94, 36.67], [0.67, 6.32, 34.69], [2.02, 6.94, 32.71], [0.69, 6.29, 30.67], [0.4, 10.6, 40.65], [3.9, 9.99, 38.66], [0.4, 10.6, 36.67], [3.89, 9.98, 34.7], [0.35, 10.6, 32.74], [3.9, 10.01, 30.62], [2.55, 9.38, 40.65], [1.2, 8.77, 38.66], [2.55, 9.38, 36.67], [1.21, 8.77, 34.69], [2.55, 9.39, 32.67], [1.09, 8.81, 30.66], [0.94, 2.06, 40.65], [4.44, 1.45, 38.66], [0.94, 2.06, 36.67], [4.43, 1.46, 34.7], [0.91, 2.06, 32.72], [4.42, 1.54, 30.72], [3.09, 0.84, 40.65], [1.74, 0.23, 38.66], [3.09, 0.84, 36.67], [1.73, 0.23, 34.7], [3.07, 0.85, 32.74], [1.59, 0.19, 30.8], [1.47, 4.5, 40.65], [0.13, 3.89, 38.66], [1.47, 4.5, 36.67], [0.12, 3.9, 34.68], [1.48, 4.5, 32.67], [0.16, 3.93, 30.69], [3.63, 3.28, 40.65], [2.28, 2.67, 38.66], [3.63, 3.28, 36.67], [2.27, 2.68, 34.69], [3.62, 3.3, 32.67], [2.18, 2.68, 30.71]], "largest_force_eV_per_A": 0.103}, "notes_on_the_results": {"warnings": ["Alone, the slab of Si₂N₂O has states deep in its gap, as a face that isn't fully reconstructed does. Its bare levels, the dipole and the work may therefore be far from a real surface's, and so may the line-up where the crystals hardly bond.", "Alone, the slab of Si₂N₂O has rearranged, moving an atom of O by 1.6 Å. Its bare levels are that slab's, and the work is measured against it.", "The method joins the film to the table's slab again only where under 0.5 J/m² of work is left, so this joined cell is the search's own, and may not be the lowest. A lower one would have a higher work, and could have another line-up and dipole.", "The comparison with measurements had each search's own bare slabs and joined cell, so it doesn't test a work that is found this way."]}, "run_times": ["structure search with the learned potential PET-MAD and D3 (154 atoms): 376 s on 16 vCPUs (Intel Xeon).", "r²SCAN+rVV10 potentials and edges of a bulk crystal in our DFT code (10 atoms): 12 s on 16 vCPUs (AMD EPYC).", "HSE06 band edges of a bulk crystal in our DFT code (10 atoms): 7 s on 16 vCPUs (AMD EPYC).", "r²SCAN+rVV10 relaxation of a slab in our DFT code, 4 runs (54 to 154 atoms): 142 to 3,693 s each on 16 vCPUs (Intel Xeon).", "r²SCAN+rVV10 single point of a slab in our DFT code (154 atoms): 418 s on 60 vCPUs (AMD EPYC).", "r²SCAN+rVV10 single point of a slab in our DFT code, 2 runs (54 to 100 atoms): 246 to 388 s each on 16 vCPUs (Intel Xeon).", "r²SCAN+rVV10 single point of the table's slab in our DFT code (100 atoms): 620 s on 16 vCPUs (Intel Xeon).", "HSE06 band edges of Si₂N₂O, at listed points and over the zone, in our DFT code (10 atoms): 11 s on 16 vCPUs (AMD EPYC)."]}